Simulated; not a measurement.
{"series": "Interstitial S at the 1/2⟨111⟩ screw dislocation in bcc elements", "what_changes": "the host", "about": "These values are gathered from the members' own records, and the series may have further members that aren't given here. A pair of members is compared in the methods that have both. The methods disagree on it if two put it in opposite orders, each by more than any stated margin, and it's otherwise too close to tell if one is within that margin. Signs are counted likewise. A percentage is null where the mean size is within the margin. Agreement between methods doesn't show that they're right.", "quantities": [{"quantity": "the binding energy at the best place found, in eV (positive for attraction)", "methods_and_checks": ["Plane-wave PAW DFT, on periodic arrays of dislocations 1 to 4 nm apart. PBEsol relaxed the structures, or RPBE those of Fe, Co and Ni, and the other methods are single points. This kind of calculation narrowly missed its check against measurements. r²SCAN gave 9 of 13 bindings within a factor of 1.5 (median error 18%), while H in Al, N in Fe, O in Ta and Ag in Al were 36 to 70% too weak. Differences between like cases had 13 of 16 signs right, but a median error of 53%, where 50% was allowed. That covers only the hosts Al, Fe, Ni, Cu, Ag, Ta and W."], "members": [{"member": "Nb", "PBEsol": 0.63, "r²SCAN": 0.48, "RPBE": 0.54}, {"member": "Mo", "PBEsol": 3.64, "r²SCAN": 3.64, "RPBE": 3.42}, {"member": "Ta", "PBEsol": 0.83, "r²SCAN": 0.75, "RPBE": 0.78}, {"member": "W", "PBEsol": 4.56, "r²SCAN": 4.56, "RPBE": 4.29}], "agreement": {"margin": 0.03, "all methods": {"on_each_member's_sign": {"agree": 4, "disagree": 0}, "on_each_pair's_order": {"agree": 6, "disagree": 0}}, "r²SCAN against PBEsol": {"on_each_member's_sign": {"agree": 4, "disagree": 0}, "on_each_pair's_order": {"agree": 6, "disagree": 0}, "mean_difference": -0.0575, "mean_absolute_difference_as_percent_of_the_mean_size": 2.4, "mean_absolute_difference_in_changes_between_members_as_percent_of_their_mean_size": 3.6}, "RPBE against PBEsol": {"on_each_member's_sign": {"agree": 4, "disagree": 0}, "on_each_pair's_order": {"agree": 6, "disagree": 0}, "mean_difference": -0.157, "mean_absolute_difference_as_percent_of_the_mean_size": 6.5, "mean_absolute_difference_in_changes_between_members_as_percent_of_their_mean_size": 5.4}}}]}